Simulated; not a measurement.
{"formula": "Sr2AtO6H", "space_group": "P1", "property": "orbital make-up of the electronic states", "method": {"name": "r²SCAN, with Löwdin's projections of the states", "program": "our DFT code", "known_error": "In our tests on 61 crystals, our DFT code and VASP agreed within 0.05 eV on a centre and 1 point on a share nine times in ten, but another choice of orbitals often changes a share by 10 to 60% of itself, and typically moves a centre by 0.1 eV, or by 0.3 for an early metal's d and 0.7 for a metal's p."}, "notes": ["Our DFT code projects the states on free atoms' orbitals, made orthogonal by Löwdin's method, and our own script averages over energy, so counts and shares are approximate.", "A shell's centre is the mean energy of the middle 80% of its filled states, over all its element's atoms, and its marks are the means around their 10% and 90% points. Its count includes its share of the bonds, so a formally empty shell has one too.", "What a shell has below the lowest energy that is counted, as in the 2s bands of N, O and F, is left out, so its count can be short.", "Energies are from the valence-band top, and states are counted down to −12 eV. A shell may have gaps between its marks, so its centre is a mean and needn't be a level. Weight in a distant band can pull a mark far out, and the centre too.", "The shares of the highest filled and the lowest empty state are means over any states that are degenerate with them. Those within 0.3 eV can differ, since a flatter band nearby can outweigh that state.", "The rest of the states lies in shells that aren't named, such as most elements' outer s, or in no orbital, as between the atoms. Most metals' empty p shells aren't projected on, so their neighbours' counts and shares take in part of that weight.", "The empty d shell of Sr is projected on for the shares, and not for the counts.", "The d shell of Sr is wide enough to take in part of the neighbours' states, so its weight in the filled states can be too high.", "These states are calculated without spin–orbit coupling, which would split At 6p.", "The remaining notes are on the crystal's structure and ground state.", "Nearly all the compounds of At from which the hull is built are copies of like elements' compounds, so a missing competing phase is likelier than usual.", "Spin–orbit coupling, left out unless a result names it, is strong in At. In our r²SCAN tests it raised four astatides' formation energies by 0.2 eV per At atom, lowered KAtF₄'s by as much, and narrowed the astatides' gaps by up to 0.9 eV.", "The gap in r²SCAN is typically 20 to 30% too narrow, by our tests."], "values": {"filled_shells": {"At 6p": {"electrons_per_atom": 1.6, "centre_eV": -4.82, "lower_mark_eV": -6.2, "upper_mark_eV": -4.0}, "O 2p": {"electrons_per_atom": 5.0, "centre_eV": -1.62, "lower_mark_eV": -4.9, "upper_mark_eV": -0.3}, "H 1s": {"electrons_per_atom": 0.3, "centre_eV": -5.8, "lower_mark_eV": -7.2, "upper_mark_eV": -3.5}}, "shares_within_0.3_eV_of_the_valence_band_top_percent": {"O 2p": 96, "Sr 4d": 2, "the rest": 2}, "shares_within_0.3_eV_of_the_conduction_band_bottom_percent": {"O 2p": 68, "Sr 4d": 1, "H 1s": 1, "At 6p": 1, "the rest": 29}, "shares_of_the_highest_filled_state_percent": {"O 2p": 98, "Sr 4d": 1, "the rest": 1}, "shares_of_the_lowest_empty_state_percent": {"O 2p": 65, "H 1s": 1, "Sr 4d": 1, "At 6p": 1, "the rest": 33}}, "structure": {"cell": {"a": 5.327, "b": 5.913, "c": 5.922, "alpha": 94.65, "beta": 114.7, "gamma": 116.71}, "sites": [["Sr", "1a", 0, 0, 0], ["Sr", "1a", 0.0453, 0.5734, 0.4699], ["At", "1a", 0.5291, 0.294, 0.7287], ["O", "1a", 0.0577, 0.1368, 0.4746], ["O", "1a", 0.4419, 1.0123, 0.3974], ["O", "1a", 0.4245, 0.9913, 0.8678], ["O", "1a", 0.6151, 0.5834, 0.5695], ["O", "1a", 0.6179, 0.5345, 0.0345], ["O", "1a", 0.9818, 0.3954, 0.8818], ["H", "1a", 0.6369, 1.0143, 0.4232]], "relaxed_in": "r²SCAN", "starting_structure": "a guess, made by putting other elements into another crystal's structure, with its cell estimated from like compounds, by learned potentials and a fit to DFT's volumes"}, "ground_state": {"method": "r²SCAN", "program": "our DFT code", "energy_above_hull_meV_per_atom": 58, "magnetic_order": "none"}, "run_times": {"this_property": ["Our DFT code, r²SCAN single point with density of states, 2 runs (10 atoms, 150 k-points, 1,694-point k-mesh for the density of states): 77 s to 2.0 min each on 16 vCPUs (Intel Xeon).", "Of these, the runs added for the analysis of the shells (methods run: r²SCAN) used 32 vCPU-minutes.", "Of these, the runs added for the analysis of the band edges (methods run: r²SCAN) used 21 vCPU-minutes.", "A calculation may also rest on runs that weren't added for it."]}}